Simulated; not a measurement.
{"subject": "Diffusion of the N interstitial along the Σ11 (113)[1-10] symmetric tilt boundary of TiN (rock salt)", "series": ["Interstitials diffusing along the Σ11 (113)[1-10] symmetric tilt boundary of TiN (rock salt), in which the moving element changes", "Diffusion of the N interstitial along grain boundaries of TiN (rock salt), in which the boundary changes"], "method": "Plane-wave PAW r²SCAN, at a cutoff of 510 eV, with no spin–orbit coupling, zero-point energy, tunnelling or entropy. The periodic cell has 200 sites and one defect, 9.0 Å from its images. Its size is fixed, as are the atoms at its second boundary, 13.8 Å away. The perfect crystal's cell has 128 sites, and meshes that are about as dense. A learned potential proposed the defect's forms and the hops between them, some of several atoms at once, within about 4.5 Å of the boundary. An optimiser of ours then relaxed on r²SCAN's forces the forms that might be lowest, and the forms and saddles of the lowest routes, aiming at 0.03 eV/Å, on 6 k-points and with a Gaussian smearing of 0.25 eV. Those runs had no spin. Hops in which atoms pass from site to site in a ring round the cell were left out. Each relaxed hop was traced from end to end, in steps that move no atom by more than about 1 Å, so a short one may have no points but its ends and its top. No frequencies were calculated. Each energy is a single point on 27 k-points, with a search for lower electronic states, extrapolated from a smearing of 0.15 eV. There the program solves a few k-points and interpolates to the rest, and the search's trials take a coarser mesh. The other methods are such single points on r²SCAN's deciding structures, on 27 k-points, scaled to their own volume of TiN: PBEsol (480 eV, lengths × 0.9931) and RPBE (480 eV, lengths × 1.01). Lengths, charges and moments are r²SCAN's. A route is a chain of hops that carries the defect on without end, at least partly along the named direction, and its migration barrier is its highest point over that defect's lowest form. Of the host's atoms only N was sent from site to site, so forms and routes with antisites weren't sought, though any that turned up count. They could raise or lower the barrier. The clean boundary has the crystal's composition, and a strongly bound defect may mean that a real one doesn't. Each migration barrier counts from the lowest state in its own cell, so where the boundary binds the mover it can have a higher one than the crystal and still carry more.", "known_errors": "In random cases without a gap, a second search, twice as hard and on another potential, changed the easiest direction's value by 0.03 eV on average (2% of the mean value), and by over 0.1 eV in 4 of 32, and the other direction's by 0.02 eV on average (1% of the mean value), and by over 0.1 eV in 3 of 32. In tests, mostly of metals' grain boundaries, a new search in a cell of about twice the area changed the easiest direction's value by 0.15 eV on average (8% of the mean value), and by over 0.1 eV in 7 of 12, and the other direction's by 0.13 eV on average (6% of the mean value), and by over 0.1 eV in 3 of 11. One ordered boundary or interface at 0 K isn't a real one, which is more disordered and has many routes.", "lab_check": "Too few measurements could be compared to pass or fail our migration barriers in conducting compounds. The mean error of r²SCAN was 1.56 eV for 3 loosely measured activation energies of guests in films of TiN (205% of their size, with all of ours too high). Such measurements disagree widely, and a film may have open gaps between its grains.", "clean_boundary": {"method": "r²SCAN", "crystal": "rock salt", "sigma": 11, "disorientation_deg": 50.48, "energy_J_m2": 2.696, "excess_volume_A": 1.03, "roomiest_hole_radius_A": 2.31, "roomiest_hole_radius_in_the_bulk_A": 1.83, "repeat_in_coincidence_cells": 1, "found_by": "A search of 621 trials on interatomic potentials, ranked by the learned PET-MAD, varied the grains' slide, the boundary's number of atoms and its repeat, at the crystal's composition. r²SCAN relaxed the lowest candidates, and this is the lowest of those that ended soundly, or the simplest that ties with it."}, "in_the_perfect_crystal": [{"defect": "the N interstitial", "searched": {"PET-MAD": {"starts": 35, "forms": 3, "paths": 204}, "r²SCAN": {"forms": 3, "paths": 4, "further_tops_looked_at": 3}}, "forms": [{"form": "A", "N_atom_farthest_off_a_site": {"neighbours_A": {"N": [1.34]}, "next_atom_beyond_those_A": 1.93, "Voronoi_volume_A3": 7.8, "from_the_nearest_N_site_A": 0.67, "Bader_charge_e": -1.05}, "over_the_lowest_form_eV": {"r²SCAN": 0.0}}, {"form": "B", "N_atom_farthest_off_a_site": {"neighbours_A": {"N": [1.34]}, "next_atom_beyond_those_A": 1.93, "Voronoi_volume_A3": 7.8, "from_the_nearest_N_site_A": 0.67, "Bader_charge_e": -1.05}, "over_the_lowest_form_eV": {"r²SCAN": 0.0}}, {"form": "C", "N_atom_farthest_off_a_site": {"neighbours_A": {"Ti": [1.86, 1.86, 1.86, 1.87], "N": [2.14, 2.14, 2.14, 2.14]}, "next_atom_beyond_those_A": 3.5, "Voronoi_volume_A3": 6.8, "from_the_nearest_N_site_A": 1.83, "Bader_charge_e": -1.23}, "host_atoms_well_off_their_sites": 1, "over_the_lowest_form_eV": {"r²SCAN": 0.64}}], "main_hops": [{"hop": 1, "between_forms": ["B", "C"], "atoms_that_move_A": [["N", 1.34]], "N_at_the_top": {"neighbours_A": {"N": [1.69, 2.25, 2.25, 2.25], "Ti": [1.87, 1.87, 1.87, 2.16]}, "next_atom_beyond_those_A": 3.2, "Voronoi_volume_A3": 6.9, "Bader_charge_e": -1.08}, "top_over_its_two_ends_eV": {"r²SCAN": [1.24, 0.6]}, "top_over_the_lowest_form_eV": {"r²SCAN": 1.24}}], "lowest_route_in_any_direction": {"hops_in_a_repeat": 2, "repeat_A": 3.0, "highest_hop": 1, "migration_barrier_eV": {"r²SCAN": 1.24, "PBEsol": 1.22, "RPBE": 1.18}}}], "at_the_boundary": [{"defect": "the N interstitial", "searched": {"PET-MAD": {"starts": 100, "forms": 23, "paths": 400}, "r²SCAN": {"forms": 8, "paths": 14, "further_tops_looked_at": 3}}, "forms": [{"form": "A", "N_atom_farthest_off_a_site": {"height_A": 0.63, "neighbours_A": {"Ti": [1.83, 1.92, 1.92]}, "next_atom_beyond_those_A": 2.64, "Voronoi_volume_A3": 12.9, "from_the_nearest_N_site_A": 2.45, "Bader_charge_e": -1.39}, "host_atoms_well_off_their_sites": 1, "over_the_lowest_form_eV": {"r²SCAN": 0.0}}, {"form": "B", "N_atom_farthest_off_a_site": {"height_A": 0.51, "neighbours_A": {"Ti": [1.88, 1.98, 2.06, 2.31]}, "next_atom_beyond_those_A": 2.67, "Voronoi_volume_A3": 11.6, "from_the_nearest_N_site_A": 2.42, "Bader_charge_e": -1.53}, "host_atoms_well_off_their_sites": 2, "over_the_lowest_form_eV": {"r²SCAN": 0.34}}, {"form": "C", "N_atom_farthest_off_a_site": {"height_A": 0.55, "neighbours_A": {"Ti": [1.92, 1.94, 2.15, 2.15], "N": [2.31]}, "next_atom_beyond_those_A": 2.56, "Voronoi_volume_A3": 11.9, "from_the_nearest_N_site_A": 1.93, "Bader_charge_e": -1.51}, "host_atoms_well_off_their_sites": 1, "over_the_lowest_form_eV": {"r²SCAN": 0.82}}, {"form": "D", "N_atom_farthest_off_a_site": {"height_A": 0.62, "neighbours_A": {"Ti": [1.85, 1.9, 1.91]}, "next_atom_beyond_those_A": 2.72, "Voronoi_volume_A3": 12.8, "from_the_nearest_N_site_A": 2.48, "Bader_charge_e": -1.46}, "host_atoms_well_off_their_sites": 2, "over_the_lowest_form_eV": {"r²SCAN": 1.57}}, {"form": "E", "N_atom_farthest_off_a_site": {"height_A": 0.15, "neighbours_A": {"Ti": [1.99, 2.09, 2.1, 2.15], "N": [2.41, 2.45, 2.45, 2.51]}, "next_atom_beyond_those_A": 3.3, "Voronoi_volume_A3": 12.1, "from_the_nearest_N_site_A": 2.19, "Bader_charge_e": -1.42}, "host_atoms_well_off_their_sites": 1, "over_the_lowest_form_eV": {"r²SCAN": 1.71}}, {"form": "F", "N_atom_farthest_off_a_site": {"height_A": 0.63, "neighbours_A": {"N": [1.46]}, "next_atom_beyond_those_A": 2.2, "Voronoi_volume_A3": 12.8, "from_the_nearest_N_site_A": 1.32, "Bader_charge_e": -1.0}, "host_atoms_well_off_their_sites": 1, "over_the_lowest_form_eV": {"r²SCAN": 1.73}}, {"form": "G", "N_atom_farthest_off_a_site": {"height_A": 0.33, "neighbours_A": {"N": [1.41]}, "next_atom_beyond_those_A": 1.92, "Voronoi_volume_A3": 11.2, "from_the_nearest_N_site_A": 1.95, "Bader_charge_e": -0.98}, "host_atoms_well_off_their_sites": 1, "over_the_lowest_form_eV": {"r²SCAN": 2.11}}, {"form": "H", "N_atom_farthest_off_a_site": {"height_A": 1.35, "neighbours_A": {"Ti": [1.84, 1.84, 2.09, 2.13], "N": [2.38, 2.38]}, "next_atom_beyond_those_A": 2.78, "Voronoi_volume_A3": 11.1, "from_the_nearest_N_site_A": 1.85, "Bader_charge_e": -1.5}, "host_atoms_well_off_their_sites": 2, "over_the_lowest_form_eV": {"r²SCAN": 2.29}}], "main_hops": [{"hop": 1, "between_forms": ["A", "C"], "atoms_that_move_A": [["N", 1.6], ["Ti", 0.82]], "N_at_the_top": {"height_A": 0.49, "neighbours_A": {"Ti": [1.93, 1.95, 1.97]}, "next_atom_beyond_those_A": 2.38, "Voronoi_volume_A3": 12.3, "Bader_charge_e": -1.48}, "top_over_its_two_ends_eV": {"r²SCAN": [0.88, 0.05]}, "top_over_the_lowest_form_eV": {"r²SCAN": 0.88}}, {"hop": 2, "between_forms": ["A", "C"], "atoms_that_move_A": [["N", 1.6], ["Ti", 0.82]], "N_at_the_top": {"height_A": 0.49, "neighbours_A": {"Ti": [1.93, 1.95, 1.97]}, "next_atom_beyond_those_A": 2.38, "Voronoi_volume_A3": 12.3, "Bader_charge_e": -1.48}, "top_over_its_two_ends_eV": {"r²SCAN": [0.88, 0.05]}, "top_over_the_lowest_form_eV": {"r²SCAN": 0.88}}, {"hop": 3, "between_forms": ["A", "D"], "atoms_that_move_A": [["N", 1.64]], "N_at_the_top": {"height_A": 0.75, "neighbours_A": {"Ti": [1.92, 2.09, 2.09]}, "next_atom_beyond_those_A": 2.51, "Voronoi_volume_A3": 14.0, "Bader_charge_e": -1.64}, "top_over_its_two_ends_eV": {"r²SCAN": [1.64, 0.08]}, "top_over_the_lowest_form_eV": {"r²SCAN": 1.64}}, {"hop": 4, "between_forms": ["H", "C"], "atoms_that_move_A": [["N", 1.46]], "N_at_the_top": {"height_A": 1.35, "neighbours_A": {"Ti": [1.84, 1.84, 2.09, 2.13], "N": [2.38, 2.38]}, "next_atom_beyond_those_A": 2.78, "Voronoi_volume_A3": 11.1, "Bader_charge_e": -1.5}, "top": "Its higher end, as no barrier was found between the two.", "top_over_its_two_ends_eV": {"r²SCAN": [0.0, 1.47]}, "top_over_the_lowest_form_eV": {"r²SCAN": 2.29}}, {"hop": 5, "between_forms": ["H", "D"], "atoms_that_move_A": [["N", 1.2]], "N_at_the_top": {"height_A": 1.16, "neighbours_A": {"Ti": [1.85, 1.85, 1.94]}, "next_atom_beyond_those_A": 2.44, "Voronoi_volume_A3": 11.9, "Bader_charge_e": -1.46}, "top_over_its_two_ends_eV": {"r²SCAN": [0.04, 0.77]}, "top_over_the_lowest_form_eV": {"r²SCAN": 2.34}}], "lowest_route_along_[1-10]": {"hops_in_a_repeat": 2, "repeat_A": {"[1-10]": 2.99, "[33-2]": 0.0}, "highest_hop": 1, "migration_barrier_eV": {"r²SCAN": 0.88, "PBEsol": 0.85, "RPBE": 0.99}}, "lowest_route_along_[33-2]": {"hops_in_a_repeat": 4, "repeat_A": {"[1-10]": 1.5, "[33-2]": 4.96}, "highest_hop": 5, "migration_barrier_eV": {"r²SCAN": 2.34, "PBEsol": 2.62, "RPBE": 2.38}}}], "result": {"in the perfect crystal": {"migration_barrier_eV": {"r²SCAN": 1.24, "PBEsol": 1.22, "RPBE": 1.18}}, "along [1-10]": {"migration_barrier_eV": {"r²SCAN": 0.88, "PBEsol": 0.85, "RPBE": 0.99}}, "along [33-2]": {"migration_barrier_eV": {"r²SCAN": 2.34, "PBEsol": 2.62, "RPBE": 2.38}}, "segregation_energy_eV_negative_if_bound": {"r²SCAN": -5.31, "PBEsol": -4.78, "RPBE": -4.67}, "easiest_top_over_the_lowest_state_in_the_perfect_crystal_eV": {"r²SCAN": -4.44, "PBEsol": -3.93, "RPBE": -3.68}, "easiest_direction_less_the_perfect_crystal_eV": {"r²SCAN": -0.36, "PBEsol": -0.37, "RPBE": -0.19}, "agreement": "The methods agree on the sign. In r²SCAN, PBEsol and RPBE the migration barrier is lower along the boundary. They span 0.18 eV, or 49% of the largest.", "with_the_segregation_energy_counted": {"about": "That difference plus the segregation energy is the change in the activation energy of the flux that this defect carries, while it's dilute and in equilibrium with the perfect crystal. A strongly bound one soon fills its sites, and then gains less. Another defect may carry more.", "easiest_direction_less_the_perfect_crystal_eV": {"r²SCAN": -5.68, "PBEsol": -5.15, "RPBE": -4.86}, "agreement": "The methods agree on the sign. In r²SCAN, PBEsol and RPBE that flux has a lower activation energy along the boundary. They span 0.82 eV, or 14% of the largest."}, "log10_rates": {"about": "The common logarithm of (kT/h) exp(−E/kT), per second, with that migration barrier as E. The prefactor is assumed, and entropies and correlation are left out, so it may be off by a few powers of ten. It's for a defect that is already there.", "at_100_C": {"easiest direction": {"r²SCAN": 1.0, "PBEsol": 1.4, "RPBE": -0.5, "spread": 1.9}, "perfect crystal": {"r²SCAN": -3.9, "PBEsol": -3.6, "RPBE": -3.0, "spread": 0.9}}, "at_400_C": {"easiest direction": {"r²SCAN": 6.6, "PBEsol": 6.8, "RPBE": 5.7, "spread": 1.1}, "perfect crystal": {"r²SCAN": 3.9, "PBEsol": 4.0, "RPBE": 4.3, "spread": 0.4}}}}, "structures": {"of": "the N interstitial, at the boundary, relaxed in r²SCAN", "cell_A": [[7.4815, -4.9627, 0.0], [7.4815, 4.9627, 0.0], [0.0, 0.0, 27.5795]], "boundary_at_z_A": 13.79, "symbols": "Ti Ti Ti Ti Ti Ti Ti Ti Ti Ti N N N N N N N N N N Ti Ti Ti Ti Ti Ti Ti Ti Ti Ti Ti Ti Ti Ti Ti Ti Ti Ti Ti Ti Ti Ti Ti Ti Ti Ti Ti Ti Ti Ti Ti Ti Ti Ti Ti Ti Ti Ti Ti Ti Ti Ti Ti Ti Ti Ti Ti Ti Ti Ti Ti Ti Ti Ti Ti Ti Ti Ti Ti Ti Ti Ti Ti Ti Ti Ti Ti Ti Ti Ti Ti Ti Ti Ti Ti Ti Ti Ti Ti Ti Ti Ti Ti Ti Ti Ti Ti Ti Ti Ti N N N N N N N N N N N N N N N N N N N N N N N N N N N N N N N N N N N N N N N N N N N N N N N N N N N N N N N N N N N N N N N N N N N N N N N N N N N N N N N N N N N N N N N N N N N", "lowest_form_A": [[2.24, 3.29, 1.51], [0.75, 2.26, 26.55], [5.24, 3.29, 1.51], [3.74, 2.26, 26.55], [8.23, 3.29, 1.51], [6.73, 2.26, 26.55], [11.22, 3.29, 1.51], [9.73, 2.26, 26.55], [14.22, 3.29, 1.51], [12.72, 2.26, 26.55], [0.75, 2.04, 0.84], [2.24, 3.51, 26.06], [3.74, 2.04, 0.84], [5.24, 3.51, 26.06], [6.73, 2.04, 0.84], [8.23, 3.51, 26.06], [9.73, 2.04, 0.84], [11.22, 3.51, 26.06], [12.72, 2.04, 0.84], [14.22, 3.51, 26.06], [0.75, 0.98, 2.56], [3.74, 3.77, 3.96], [2.24, 1.52, 5.15], [2.24, 4.22, 6.46], [0.75, 1.99, 7.74], [3.75, 4.7, 8.99], [2.23, 2.51, 10.26], [0.74, 0.25, 11.48], [3.85, 2.91, 12.84], [2.23, 1.56, 15.34], [3.74, 3.88, 16.39], [0.74, 1.12, 17.8], [2.24, 3.4, 18.99], [2.25, 0.71, 20.28], [3.74, 2.98, 21.56], [0.75, 0.31, 22.85], [2.24, 2.5, 24.08], [3.74, 4.76, 25.3], [3.74, 0.98, 2.56], [6.73, 3.77, 3.96], [5.24, 1.52, 5.16], [5.24, 4.22, 6.46], [3.74, 1.98, 7.74], [6.73, 4.7, 8.99], [5.24, 2.51, 10.24], [3.72, 0.29, 11.51], [6.63, 2.91, 12.84], [5.24, 1.56, 15.36], [6.73, 3.88, 16.39], [3.74, 1.12, 17.8], [5.24, 3.4, 18.99], [5.24, 0.71, 20.28], [6.74, 2.98, 21.56], [3.74, 0.31, 22.85], [5.24, 2.5, 24.08], [6.73, 4.76, 25.3], [6.74, 0.98, 2.56], [9.72, 3.77, 3.96], [8.23, 1.52, 5.15], [8.23, 4.22, 6.46], [6.73, 1.98, 7.74], [9.73, 4.68, 9.03], [8.24, 2.51, 10.26], [6.76, 0.29, 11.51], [9.68, 2.76, 12.78], [8.24, 1.56, 15.34], [9.72, 3.88, 16.39], [6.74, 1.12, 17.8], [8.24, 3.4, 18.99], [8.23, 0.71, 20.27], [9.73, 2.98, 21.56], [6.73, 0.31, 22.85], [8.23, 2.5, 24.08], [9.73, 4.76, 25.3], [9.73, 0.98, 2.56], [12.72, 3.77, 3.97], [11.22, 1.52, 5.16], [11.22, 4.23, 6.46], [9.72, 1.99, 7.74], [12.72, 4.67, 9.04], [11.23, 2.52, 10.27], [9.74, 0.25, 11.48], [12.72, 2.76, 12.76], [11.23, 1.57, 15.33], [12.72, 3.88, 16.39], [9.74, 1.12, 17.8], [11.22, 3.4, 18.98], [11.22, 0.71, 20.27], [12.72, 2.98, 21.56], [9.73, 0.31, 22.85], [11.22, 2.5, 24.08], [12.72, 4.76, 25.3], [12.72, 0.98, 2.56], [15.71, 3.77, 3.96], [14.22, 1.52, 5.16], [14.22, 4.23, 6.46], [12.72, 2.0, 7.72], [15.71, 4.68, 9.03], [14.21, 2.52, 10.27], [12.72, 0.19, 11.6], [15.76, 2.76, 12.78], [14.21, 1.57, 15.33], [15.72, 3.88, 16.39], [12.72, 1.13, 17.8], [14.22, 3.4, 18.98], [14.22, 0.71, 20.27], [15.71, 2.98, 21.56], [12.72, 0.31, 22.85], [14.22, 2.5, 24.08], [15.71, 4.76, 25.3], [3.74, 4.63, 2.02], [2.24, 2.4, 3.27], [0.75, 0.16, 4.55], [3.74, 2.86, 5.85], [2.24, 0.63, 7.09], [2.25, 3.35, 8.36], [0.75, 1.09, 9.66], [3.73, 3.83, 10.9], [2.24, 1.54, 12.24], [3.71, 2.73, 14.74], [0.74, 0.22, 15.85], [2.24, 2.47, 17.1], [3.74, 4.74, 18.37], [0.75, 2.07, 19.68], [2.25, 4.33, 20.92], [2.24, 1.62, 22.18], [3.74, 3.9, 23.48], [0.75, 1.19, 24.76], [6.73, 4.63, 2.02], [5.24, 2.4, 3.26], [3.74, 0.16, 4.55], [6.74, 2.86, 5.85], [5.24, 0.62, 7.1], [5.24, 3.35, 8.35], [3.74, 1.09, 9.67], [6.74, 3.83, 10.9], [5.24, 1.55, 12.24], [6.77, 2.73, 14.74], [3.74, 0.22, 15.86], [5.24, 2.47, 17.1], [6.73, 4.74, 18.37], [3.74, 2.07, 19.68], [5.24, 4.33, 20.92], [5.24, 1.62, 22.18], [6.73, 3.9, 23.48], [3.74, 1.19, 24.76], [9.73, 4.63, 2.02], [8.23, 2.4, 3.27], [6.73, 0.16, 4.55], [9.73, 2.86, 5.84], [8.23, 0.63, 7.09], [8.23, 3.35, 8.36], [6.74, 1.09, 9.67], [9.73, 3.82, 10.96], [8.24, 1.54, 12.24], [9.73, 2.8, 14.67], [6.74, 0.22, 15.86], [8.24, 2.47, 17.1], [9.72, 4.74, 18.38], [6.74, 2.07, 19.68], [8.23, 4.33, 20.92], [8.23, 1.62, 22.18], [9.73, 3.9, 23.48], [6.73, 1.19, 24.76], [12.72, 4.63, 2.02], [11.22, 2.4, 3.27], [9.72, 0.16, 4.55], [12.72, 2.87, 5.83], [11.22, 0.63, 7.08], [11.22, 3.35, 8.36], [9.73, 1.1, 9.66], [12.72, 3.84, 10.98], [11.2, 1.57, 12.19], [12.72, 2.81, 14.66], [9.74, 0.22, 15.85], [11.22, 2.48, 17.08], [12.72, 4.75, 18.38], [9.73, 2.07, 19.68], [11.22, 4.33, 20.92], [11.22, 1.63, 22.18], [12.72, 3.9, 23.48], [9.73, 1.19, 24.76], [15.71, 4.63, 2.02], [14.22, 2.4, 3.27], [12.72, 0.16, 4.55], [15.71, 2.86, 5.84], [14.21, 0.63, 7.08], [14.22, 3.35, 8.36], [12.72, 1.12, 9.62], [15.71, 3.82, 10.96], [14.24, 1.57, 12.19], [15.71, 2.8, 14.67], [12.72, 0.24, 15.87], [14.22, 2.48, 17.09], [15.72, 4.74, 18.38], [12.72, 2.07, 19.68], [14.22, 4.33, 20.92], [14.22, 1.63, 22.18], [15.71, 3.9, 23.48], [12.72, 1.19, 24.77], [5.24, 4.19, 13.16]], "top_of_the_easiest_route_A": [[2.24, 3.29, 1.51], [0.75, 2.26, 26.55], [5.24, 3.29, 1.51], [3.74, 2.26, 26.55], [8.23, 3.29, 1.51], [6.73, 2.26, 26.55], [11.22, 3.29, 1.51], [9.73, 2.26, 26.55], [14.22, 3.29, 1.51], [12.72, 2.26, 26.55], [0.75, 2.04, 0.84], [2.24, 3.51, 26.06], [3.74, 2.04, 0.84], [5.24, 3.51, 26.06], [6.73, 2.04, 0.84], [8.23, 3.51, 26.06], [9.73, 2.04, 0.84], [11.22, 3.51, 26.06], [12.72, 2.04, 0.84], [14.22, 3.51, 26.06], [0.74, 0.99, 2.56], [3.74, 3.78, 3.97], [2.24, 1.53, 5.17], [2.24, 4.24, 6.47], [0.74, 2.01, 7.75], [3.74, 4.72, 9.01], [2.22, 2.53, 10.28], [0.71, 0.26, 11.52], [3.76, 2.9, 12.85], [2.25, 1.51, 15.34], [3.75, 3.84, 16.41], [0.75, 1.09, 17.78], [2.24, 3.38, 18.97], [2.25, 0.7, 20.27], [3.75, 2.97, 21.55], [0.75, 0.3, 22.84], [2.25, 2.49, 24.08], [3.74, 4.75, 25.29], [3.74, 0.99, 2.56], [6.73, 3.78, 3.97], [5.23, 1.53, 5.16], [5.23, 4.24, 6.47], [3.73, 2.01, 7.75], [6.7, 4.72, 9.05], [5.24, 2.54, 10.28], [3.73, 0.34, 11.51], [6.74, 2.78, 12.79], [5.24, 1.51, 15.34], [6.77, 3.83, 16.37], [3.75, 1.08, 17.79], [5.26, 3.38, 18.97], [5.25, 0.69, 20.27], [6.74, 2.97, 21.55], [3.74, 0.3, 22.82], [5.24, 2.49, 24.08], [6.73, 4.75, 25.3], [6.73, 0.99, 2.56], [9.72, 3.78, 3.97], [8.22, 1.53, 5.17], [8.22, 4.24, 6.47], [6.73, 2.0, 7.75], [9.71, 4.71, 9.03], [8.22, 2.52, 10.28], [6.75, 0.27, 11.52], [9.66, 2.87, 12.77], [8.28, 1.54, 15.27], [9.78, 3.77, 16.35], [6.76, 1.09, 17.77], [8.25, 3.37, 18.96], [8.24, 0.69, 20.26], [9.73, 2.97, 21.56], [6.74, 0.3, 22.84], [8.24, 2.49, 24.08], [9.73, 4.76, 25.3], [9.72, 0.99, 2.56], [12.72, 3.78, 3.98], [11.22, 1.53, 5.18], [11.22, 4.25, 6.47], [9.72, 2.02, 7.74], [12.72, 4.71, 9.03], [11.22, 2.55, 10.28], [9.78, 0.28, 11.59], [12.76, 2.88, 12.76], [11.3, 1.12, 14.65], [12.69, 3.78, 16.36], [9.78, 1.14, 17.72], [11.23, 3.41, 19.03], [11.23, 0.68, 20.24], [12.73, 2.96, 21.56], [9.73, 0.3, 22.84], [11.23, 2.49, 24.09], [12.72, 4.76, 25.3], [12.72, 0.99, 2.56], [15.71, 3.78, 3.97], [14.21, 1.53, 5.17], [14.21, 4.24, 6.47], [12.7, 2.02, 7.73], [15.72, 4.71, 9.06], [14.2, 2.52, 10.27], [12.66, 0.25, 11.67], [15.73, 2.78, 12.78], [14.2, 1.54, 15.3], [15.7, 3.84, 16.36], [12.69, 1.14, 17.74], [14.21, 3.37, 18.96], [14.22, 0.69, 20.27], [15.72, 2.97, 21.55], [12.72, 0.3, 22.84], [14.22, 2.49, 24.08], [15.71, 4.75, 25.3], [3.74, 4.64, 2.02], [2.24, 2.41, 3.27], [0.74, 0.17, 4.56], [3.74, 2.88, 5.86], [2.23, 0.65, 7.1], [2.24, 3.37, 8.38], [0.73, 1.11, 9.68], [3.73, 3.83, 10.88], [2.22, 1.55, 12.24], [3.74, 2.63, 14.75], [0.76, 0.18, 15.84], [2.25, 2.44, 17.09], [3.75, 4.72, 18.35], [0.75, 2.05, 19.66], [2.25, 4.31, 20.9], [2.25, 1.62, 22.17], [3.74, 3.89, 23.47], [0.75, 1.19, 24.76], [6.73, 4.64, 2.03], [5.23, 2.41, 3.27], [3.74, 0.17, 4.55], [6.73, 2.88, 5.86], [5.23, 0.65, 7.1], [5.23, 3.37, 8.38], [3.73, 1.12, 9.67], [6.7, 3.85, 10.98], [5.23, 1.57, 12.24], [6.74, 2.76, 14.68], [3.75, 0.16, 15.86], [5.25, 2.43, 17.08], [6.73, 4.73, 18.35], [3.75, 2.05, 19.66], [5.24, 4.31, 20.91], [5.24, 1.62, 22.17], [6.74, 3.89, 23.47], [3.74, 1.19, 24.76], [9.72, 4.63, 2.03], [8.23, 2.41, 3.27], [6.73, 0.17, 4.56], [9.72, 2.88, 5.86], [8.23, 0.64, 7.11], [8.22, 3.37, 8.38], [6.73, 1.11, 9.68], [9.72, 3.87, 10.94], [8.23, 1.55, 12.27], [9.79, 2.7, 14.65], [6.75, 0.18, 15.84], [8.25, 2.44, 17.05], [9.74, 4.72, 18.36], [6.75, 2.05, 19.66], [8.24, 4.31, 20.9], [8.24, 1.61, 22.17], [9.73, 3.9, 23.47], [6.74, 1.19, 24.76], [12.72, 4.63, 2.03], [11.22, 2.41, 3.27], [9.72, 0.17, 4.55], [12.71, 2.88, 5.85], [11.22, 0.65, 7.1], [11.22, 3.38, 8.37], [9.72, 1.12, 9.69], [12.71, 3.88, 10.94], [11.2, 1.8, 12.18], [12.69, 2.68, 14.65], [9.77, 0.18, 15.81], [11.24, 2.48, 17.15], [12.73, 4.72, 18.36], [9.74, 2.04, 19.65], [11.23, 4.32, 20.93], [11.23, 1.62, 22.17], [12.72, 3.9, 23.47], [9.73, 1.19, 24.76], [15.71, 4.64, 2.03], [14.21, 2.41, 3.27], [12.72, 0.17, 4.55], [15.7, 2.88, 5.86], [14.2, 0.64, 7.11], [14.21, 3.37, 8.37], [12.7, 1.14, 9.68], [15.72, 3.85, 10.97], [14.2, 1.57, 12.24], [15.72, 2.76, 14.68], [12.72, 0.19, 15.85], [14.22, 2.45, 17.06], [15.73, 4.73, 18.35], [12.72, 2.05, 19.66], [14.22, 4.31, 20.91], [14.22, 1.61, 22.17], [15.71, 3.9, 23.47], [12.72, 1.19, 24.76], [4.19, 4.72, 13.3]]}, "run_times": ["search for forms and paths on the learned potential PET-MAD, 2 runs (129 to 201 atoms): 46 to 4,385 s each on 16 vCPUs (AMD EPYC, Intel Xeon).", "r²SCAN relaxations of forms, paths and saddles in the DFT code, 21 runs (201 atoms): 370 to 2,845 s each on 16 vCPUs (AMD EPYC, AMD EPYC 9755, Intel Xeon, Intel Xeon 6975P-C).", "search for forms and paths on the learned potential PET-MAD, 21 runs (129 to 201 atoms): 2 to 2,817 s each on 8 vCPUs (AMD EPYC, Intel Xeon).", "r²SCAN single point, with a search for lower electronic states, in the DFT code, 17 runs (129 to 201 atoms): 29 to 118 s each on one H100.", "PBEsol stresses of the perfect crystal, for its lattice, in the DFT code (2 atoms): 5 s on 16 vCPUs (AMD EPYC).", "PBEsol single point, with a search for lower electronic states, in the DFT code, 8 runs (129 to 201 atoms): 19 to 42 s each on one H100.", "RPBE stresses of the perfect crystal, for its lattice, in the DFT code (2 atoms): 5 s on 16 vCPUs (AMD EPYC).", "RPBE single point, with a search for lower electronic states, in the DFT code, 8 runs (129 to 201 atoms): 18 to 42 s each on one H100.", "r²SCAN relaxations of forms, paths and saddles in the DFT code, 9 runs (129 atoms): 230 to 3,890 s each on 8 vCPUs (Intel Xeon).", "r²SCAN relaxations of forms, paths and saddles in the DFT code, 5 runs (129 atoms): 23 to 41 s each on one H100.", "force constants on the learned potential PET-MAD, from which DFT's optimiser starts, 2 runs (129 atoms): 42 to 43 s each on 8 vCPUs (AMD EPYC 9755).", "r²SCAN single point, with a search for lower electronic states, in the DFT code (128 atoms): 316 s on 16 vCPUs (AMD EPYC).", "PBEsol single point, with a search for lower electronic states, in the DFT code (128 atoms): 151 s on 16 vCPUs (AMD EPYC).", "RPBE single point, with a search for lower electronic states, in the DFT code (128 atoms): 141 s on 16 vCPUs (AMD EPYC)."]}